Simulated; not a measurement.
{"series": "Pairs of Hf on a site of Al with a defect on a site of Al in wurtzite AlN, at the charge +1", "what_changes": "the partner", "about": "These values are gathered from the members' own records, and the series may have further members that aren't given here. A pair of members is compared in the methods that have both. The methods disagree on it if two put it in opposite orders, each by more than any stated margin, and it's otherwise too close to tell if one is within that margin. Signs are counted likewise. A percentage is null where the mean size is within the margin. Agreement between methods doesn't show that they're right.", "quantities": [{"quantity": "the relaxation volume with the Fermi level tied to the conduction band's edge, in Å³", "methods_and_checks": ["Plane-wave PAW DFT, from supercells' stresses, with each method on its own lattice. Against measurements, and as a share of their mean size, HSE06 missed the volumes of 12 dopants in Si, Ge, GaAs and diamond by 20% on average, the pressure shifts of 16 levels in Si, Ge, GaAs and InP by 19%, and the traceless dipoles of 6 defects in Si and diamond by 26%, with every clear sign right. Most of those levels' shifts are largely the band's own. No other host was checked, and so no oxide or nitride."], "members": [{"member": "B on a site of Al", "HSE06": 4.4, "DD-r²SCAN": 4.7, "r²SCAN": 4.4}, {"member": "Be on a site of Al", "HSE06": 13.2, "DD-r²SCAN": 13.4, "r²SCAN": 12.8}, {"member": "Ca on a site of Al", "HSE06": 26.6, "DD-r²SCAN": 26.6, "r²SCAN": 26.2}, {"member": "Ga on a site of Al", "HSE06": 16.9, "DD-r²SCAN": 16.8, "r²SCAN": 16.6}, {"member": "Hf on a site of Al", "HSE06": 24.3, "DD-r²SCAN": 24.3, "r²SCAN": 24.0}, {"member": "Li on a site of Al", "HSE06": 18.1, "DD-r²SCAN": 18.1, "r²SCAN": 17.6}, {"member": "Mg on a site of Al", "HSE06": 20.1, "DD-r²SCAN": 20.1, "HSEsol": 19.4}, {"member": "Sc on a site of Al", "HSE06": 21.7, "DD-r²SCAN": 21.8, "r²SCAN": 21.6}, {"member": "Si on a site of Al", "HSE06": 12.4, "DD-r²SCAN": 12.4, "r²SCAN": 12.3}, {"member": "Ti on a site of Al", "HSE06": 19.1, "DD-r²SCAN": 19.2, "r²SCAN": 18.8}, {"member": "Y on a site of Al", "HSE06": 27.2, "DD-r²SCAN": 27.3, "r²SCAN": 27.2}, {"member": "Zn on a site of Al", "HSE06": 18.9, "DD-r²SCAN": 18.9, "r²SCAN": 17.9}, {"member": "Zr on a site of Al", "HSE06": 24.7, "DD-r²SCAN": 24.9, "r²SCAN": 24.8}], "agreement": {"margin": 0.7, "all methods": {"on_each_member's_sign": {"agree": 13, "disagree": 0}, "on_each_pair's_order": {"agree": 73, "disagree": 0, "too_close_to_tell": 5}}, "DD-r²SCAN against HSE06": {"on_each_member's_sign": {"agree": 13, "disagree": 0}, "on_each_pair's_order": {"agree": 75, "disagree": 0, "too_close_to_tell": 3}, "mean_difference": 0.0692, "mean_absolute_difference_as_percent_of_the_mean_size": 0.4, "mean_absolute_difference_in_changes_between_members_as_percent_of_their_mean_size": 1.7}, "r²SCAN against HSE06": {"on_each_member's_sign": {"agree": 12, "disagree": 0}, "on_each_pair's_order": {"agree": 61, "disagree": 0, "too_close_to_tell": 5}, "mean_difference": -0.275, "mean_absolute_difference_as_percent_of_the_mean_size": 1.5, "mean_absolute_difference_in_changes_between_members_as_percent_of_their_mean_size": 4.2}}}]}